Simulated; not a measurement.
{"property": "nucleation of a metal on a surface: a small cluster, flat against heaped", "metal": "Rh", "atoms": 3, "substrate": "bare TiN(111), ending in Ti", "series": ["Rh clusters on bare TiN(111), ending in Ti, by the number of atoms", "Clusters of 3 atoms on bare TiN(111), ending in Ti, by the metal", "Clusters of 3 Rh atoms, by the substrate"], "slab": "The slab was cut from the bulk crystal, with 7 atomic layers, of which 4 are Ti. The lowest 3 are held at the bulk's places. A held layer of O covers its back. Its cell has 96 atoms. This slab's lowest state is magnetic in r²SCAN+rVV10, and more weakly so in RPBE, which wasn't checked against a measurement.", "method": "Plane-wave PAW DFT, with a dipole correction, a 3×3 k-mesh and 0.15 eV of Gaussian smearing, from which the energies are extrapolated to none. PBEsol (cutoff 510 eV) chose the structures. r²SCAN+rVV10 (570 eV) and RPBE (510 eV) relaxed those again wherever they give a value, with no wider search. All are on r²SCAN+rVV10's lattice. In the DFT code each final energy had a search for lower electronic states with collinear spins, which doesn't try every magnetic order. There is no spin–orbit, zero-point or thermal term, and no vibrations were calculated. The free atom is in each method's lowest state, which needn't be the real atom's.", "search": "The learned potentials PET-MAD-S v1.6.0 and PET-OMat-S v1.0.0 (with D3) and a third one relaxed 390 random, grown and altered starts, and any that split or came within 4.3 Å of its periodic image was dropped. PBEsol at 450 eV on a 2×2 k-mesh shifted off Γ began to relax 10 of their low structures, and went on with 3, of which 1 had the full settings. A potential also chose some of the relaxations' steps, but every structure here ends on DFT's own forces (at most 0.06 eV/Å, or 0.08 in the other relaxed methods).", "definitions": "A cluster is heaped if an atom sits on top of others, or stands over 1.2 Å above one and clearly further from the slab, so an upright one counts. Any other is called flat, and can be tilted, puckered or even three-dimensional. Either may be a saddle. One under which a bond of the slab has parted counts apart, as reacted. Reactions, alloying and defects weren't searched for. But for their difference, the energies are of the lower of flat and heaped, and a positive binding is a gain.", "known_errors": "This method missed our own marks against measurements. In r²SCAN+rVV10, dimers' binding on metals had a median error of 47% (0.09 eV; always guessing the measured median gives 34%), too strong in 6 of 14, with the right sign in 10 of 11 changes over 0.1 eV. Lone atoms' binding, nearly all on metals, had a median error of 26% (0.53 eV; always guessing the measured median gives 15%), too strong in 21 of 26, with the right sign in 48 of 62 changes over 0.1 eV. Whether the flat cluster of six is the lower gave the observed wetting in 50 of 59 pairs, and wrongly said 'wets' in 9 and 'does not wet' in 0, while guessing that metals alone are wetted gets 50. No nitride, silica or passivated face was among these. A search of twice the effort from another seed, on 25 random pairs of this sort, ended over 0.1 eV lower for 8 of 129 structures and as much higher for 1 (by at most 1.2 eV, or 11% of that one's binding against free atoms). It found 6 forms that the first hadn't, and missed 3. With a denser mesh (and a metal one layer thicker) or a wider sheet, the binding per atom of 12 clusters of four against free atoms moved by at most 0.09 eV (2%). Heaped less flat moved by at most 0.11 eV (10% of its mean size), but for one case whose new search missed the lowest heap, by 2.0 eV.", "doubts": ["Some of these results are doubtful; see the notes after them."], "energies_eV": {"binding per atom, against lone adatoms": {"PBEsol": 0.1, "r²SCAN+rVV10": 0.17, "RPBE": 0.08}, "binding of the last atom, against a lone adatom": {"PBEsol": 0.21, "r²SCAN+rVV10": 0.31, "RPBE": 0.18}, "energy per atom over the bulk metal": {"PBEsol": -0.51, "r²SCAN+rVV10": -0.55, "RPBE": -0.84}, "binding per atom, against free atoms": {"PBEsol": 7.19, "r²SCAN+rVV10": 6.34, "RPBE": 5.82}}, "agreement_on_the_sign": {"binding per atom, against lone adatoms": "all 3 methods agree"}, "forms_not_found": {"heaped": "Of the heaped structures that PBEsol followed, 2 became flat."}, "structures_in_PBEsol": {"surface_cell_ang": [[10.35, 0.0], [-5.17, 8.96]], "flat": {"shape": "a line", "raised_atoms": 0, "distances_between_neighbours_ang": [2.86, 2.86], "each_atom's_nearest_in_the_slab_ang": ["Ti 2.36, Ti 2.45, Ti 2.54", "Ti 2.35, Ti 2.50, Ti 2.50", "Ti 2.36, Ti 2.46, Ti 2.54"], "heights_over_the_clean_slab's_highest_atom_but_H_ang": [1.82, 1.83, 1.82], "largest_move_of_a_slab_atom_but_H_ang": 0.11, "bader_charge_e": -2.86, "atoms'_Hirshfeld_moments_muB": [0.0, 0.0, 0.0], "moment_of_the_cell_muB": 0.0, "work_function_eV": 4.31, "binding_within_the_cluster_lifted_off_and_frozen_eV": 4.03, "binding_of_that_frozen_cluster_to_the_slab_eV": 17.54, "distance_to_its_periodic_image_ang": 6.1, "atoms_from_its_middle_ang": ["Rh -0.02 2.86 0.00", "Rh 0.04 0.00 0.00", "Rh -0.02 -2.86 0.00"], "nearest_slab_atoms_ang": ["Ti -1.53 0.00 -1.75", "Ti -1.56 -2.98 -1.79", "Ti -1.56 2.99 -1.79", "Ti 0.92 1.49 -1.81", "Ti 0.92 -1.48 -1.81", "Ti 0.93 -4.40 -1.77", "Ti 0.93 4.41 -1.77", "N -0.76 1.49 -2.96", "N -0.76 -1.49 -2.96"]}}, "lone_adatom": {"binding_against_the_free_atom_eV": {"PBEsol": 7.08, "r²SCAN+rVV10": 6.17, "RPBE": 5.75}, "in_PBEsol": {"each_atom's_nearest_in_the_slab_ang": ["Ti 2.42, Ti 2.42, Ti 2.43"], "heights_over_the_clean_slab's_highest_atom_but_H_ang": [1.81], "largest_move_of_a_slab_atom_but_H_ang": 0.08, "bader_charge_e": -1.08, "atoms'_Hirshfeld_moments_muB": [0.0], "moment_of_the_cell_muB": 2.6, "work_function_eV": 4.45}}, "free_atom's_unpaired_electrons": {"PBEsol": 3.0, "r²SCAN+rVV10": 3.0, "RPBE": 3.0}, "bulk_metal_cohesive_energy_eV": {"PBEsol": 6.67, "r²SCAN+rVV10": 5.79, "RPBE": 4.99}, "clean_slab_in_PBEsol": {"work_function_eV": 4.6}, "other_runs": "Those of the lone adatom, the clean slab and the other references are in this pair's record of two atoms, and each smaller cluster's in its own.", "notes_on_the_results": {"doubts": ["Under the lone adatom, the slab's own moment changed by -4 μB in PBEsol.", "Under the flat cluster of 2, the slab's own moment changed by -7 μB in PBEsol.", "Under the flat cluster, the slab's own moment changed by -7 μB in PBEsol.", "The program questioned the state or energy of the lone adatom in r²SCAN+rVV10 (unconfirmed_state), the lone adatom in RPBE (unconfirmed_state), the flat cluster of 2 in r²SCAN+rVV10 (unconfirmed_state) and the flat cluster of 2 in RPBE (unconfirmed_state).", "The clean slab is magnetic in PBEsol, r²SCAN+rVV10 and RPBE, which may be an artefact, and the energies there include whatever of that magnetism the metal quenches."]}, "run_times": ["relaxations with a learned potential, and not DFT, 3 runs (99 atoms): 1 to 11 s each on one shared H100.", "search for a cluster's structures on the learned potential PET-MAD-S v1.6.0 (99 atoms): 366 s on 8 vCPUs (AMD EPYC).", "search for a cluster's structures on the learned potential PET-OMat-S v1.0.0 (99 atoms): 575 s on 8 vCPUs (AMD EPYC).", "PBEsol points of a first look at a cluster, in the DFT code, 3 runs (99 atoms): 197 to 269 s each on 16 vCPUs (AMD EPYC, Intel Xeon).", "PBEsol points of a first look at a cluster (first steps chosen on PET-OMat-S v1.0.0, corrected to them), in the DFT code, 6 runs (99 atoms): 179 to 282 s each on 16 vCPUs (AMD EPYC, Intel Xeon).", "PBEsol points of a first look at a cluster (first steps chosen on PET-MAD-S v1.6.0, corrected to them), in the DFT code (99 atoms): 211 s on 16 vCPUs (AMD EPYC).", "PBEsol points that relax a cluster (first steps chosen on PET-OMat-S v1.0.0, corrected to them), in the DFT code (99 atoms): 123 s on 16 vCPUs (AMD EPYC).", "PBEsol points that relax a cluster, with the search for lower states (first steps chosen on PET-MAD-S v1.6.0, corrected to them), in the DFT code (99 atoms): 338 s on 32 vCPUs (AMD EPYC).", "r²SCAN+rVV10 points that relax a cluster, with the search for lower states (first steps chosen on PET-MAD-S v1.6.0, corrected to them), in the DFT code (99 atoms): 1,077 s on 32 vCPUs (AMD EPYC).", "RPBE points that relax a cluster, with the search for lower states (first steps chosen on PET-MAD-S v1.6.0, corrected to them), in the DFT code (99 atoms): 545 s on 32 vCPUs (AMD EPYC).", "PBEsol single points of a cluster lifted off its slab, with the search for lower states, in the DFT code (3 atoms): 76 s on 8 vCPUs (AMD EPYC)."]}